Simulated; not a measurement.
{"formula": "Fr2PdH4", "space_group": "P4_2/mnm", "property": "relaxed structure and formation energy", "method": {"name": "r²SCAN+rVV10", "program": "dft", "known_error": "On compounds with a large volume per atom in our tests, it missed measured formation enthalpies by 0.06 eV per atom and volumes by 1.7% on average."}, "notes": ["A learned potential took the relaxation's first steps, and DFT finished it. No distortion of lower symmetry was looked for, except any that an order of spins or orbitals brings, so the crystal may be unstable against one.", "The values with spin–orbit coupling rest on a further run, with no atom moved. All the others leave it out.", "The hull is built from a list of measured and predicted phases of these elements, in the same method. Most of those were relaxed by a learned potential and then loosely by DFT, which in a few left the potential's cell as it was.", "The formation energy leaves out zero-point energy, which matters with so much hydrogen.", "A label such as H1 counts that element's sites, in the structure's order.", "Nearly all the compounds of Fr from which the hull is built are copies of like elements' compounds, so a missing competing phase is likelier than usual.", "Francium has no stable isotope, so this crystal is radioactive.", "The gap in r²SCAN+rVV10 is typically 20 to 30% too narrow, by our tests."], "values": {"formation_energy_eV_per_atom": -0.31, "energy_above_hull_meV_per_atom": 0, "band_gap_eV": 3.18, "gap_is_direct": true, "least_direct_gap_eV": 3.18, "density_g_per_cm3": 5.33, "volume_Å3_per_atom": 24.78, "magnetic_order": "none", "formation_energy_with_spin_orbit_eV_per_atom": -0.313, "band_gap_with_spin_orbit_eV": 3.14, "least_direct_gap_with_spin_orbit_eV": 3.14, "dimensions_of_bonding": 3, "is_polar": false, "nearest_neighbours_Å": {"Pd–H": 1.65, "Fr–H": 3.18}, "neighbours": {"Fr": "8 H at 3.18 Å", "Pd": "4 H at 1.65 Å [PdH₄ square]", "H1": "1 Pd at 1.65 Å and 4 Fr at 3.18 Å", "H2": "1 Pd at 1.65 Å and 4 Fr at 3.18 Å"}, "shortest_distances_of_other_pairs_Å": {"Fr–Pd": 3.83}, "lowest_mixture_of_other_formulas": [{"formula": "Fr3PdH5", "space_group": "P4/mbm", "share_of_atoms": 0.514, "formation_energy_eV_per_atom": -0.304, "structure_is_by_analogy": true}, {"formula": "Fr2PdH6", "space_group": "Fm-3m", "share_of_atoms": 0.257, "formation_energy_eV_per_atom": -0.257, "structure_is_by_analogy": true}, {"formula": "FrPdH2", "space_group": "Cmcm", "share_of_atoms": 0.229, "formation_energy_eV_per_atom": -0.289, "structure_is_by_analogy": true}], "energy_above_that_mixture_meV_per_atom": -21}, "structure": {"cell": {"a": 6.254, "c": 8.87}, "sites": [["Fr", "4d", 0, 0.5, 0.25], ["Pd", "2a", 0, 0, 0], ["H", "4e", 0, 0, 0.1857], ["H", "4f", 0.1864, 0.1864, 0]], "relaxed_in": "r²SCAN+rVV10", "before_relaxation": {"source": "a guess, made by putting other elements into another crystal's structure, with its cell estimated from like compounds, by learned potentials and a fit to DFT's volumes", "space_group": "P4_2/mnm", "cell": {"a": 6.312, "c": 9.076}, "sites": [["Fr", "4d", 0, 0.5, 0.25], ["Pd", "2a", 0, 0, 0], ["H", "4e", 0, 0, 0.1855], ["H", "4f", 0.1888, 0.1888, 0]]}}, "notes_on_the_results": {"notes": ["The formation energy is relative to bcc Fr (a calculated form, as the solid has never been made), fcc Pd (ferromagnetic in r²SCAN+rVV10, unlike the real metal; the moments lower that metal by about 10 meV per Pd atom) and H₂ molecules.", "Another structure of this formula, one built by analogy with a form of K₂PdH₄, in space group I4/mmm, lies 6 meV per atom above the crystal.", "The relaxed crystal is itself among the listed phases, one built by analogy with a form of Cs₂PdH₄.", "No moments survive from a start with parallel spins.", "The band gap is direct, at Γ."]}, "run_times": {"relaxation_and_ground_state": ["The learned potential PET-MAD, first guess at the structure, which DFT may not use (14 atoms): 14 s on 4 vCPUs (AMD EPYC).", "r²SCAN+rVV10 single point, 3 runs (14 atoms): from 25 s (36 k-points) to 38 s (108 k-points) on 4 vCPUs (Intel Xeon), summing to 1.7 min.", "r²SCAN+rVV10 relaxation (14 atoms, 36 k-points, 7 steps): 2.5 min on 4 vCPUs (Intel Xeon).", "r²SCAN+rVV10 single point with band energies (14 atoms, 36 k-points, bands at 42 k-points): 9 s on 16 vCPUs (AMD EPYC).", "r²SCAN+rVV10 single point with band energies (14 atoms, 36 k-points, bands at 3 k-points): 28 s on 4 vCPUs (Intel Xeon).", "r²SCAN+rVV10+SOC single point with band energies (14 atoms, 36 k-points, bands at 9 k-points): 96 s on 16 vCPUs (Intel Xeon).", "Together these used 47 vCPU-minutes."]}}